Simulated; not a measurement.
{"series": "Adsorption of the chlorosilanes on a free monolayer of WSe₂", "what_changes": "the number of Cl", "about": "These values are gathered from the members' own records, and the series may have further members that aren't given here. A pair of members is compared in the methods that have both. The methods disagree on it if two put it in opposite orders, each by more than any stated margin, and it's otherwise too close to tell if one is within that margin. Signs are counted likewise. A percentage is null where the mean size is within the margin. Agreement between methods doesn't show that they're right.", "quantities": [{"quantity": "adsorption energy, in eV", "methods_and_checks": ["Plane-wave PAW DFT, with one adsorbate in a periodic slab's cell. A learned potential proposed the poses, r²SCAN+rVV10 relaxed the best, and the other functionals took its lowest structure, which they relaxed again on metals and left as it was elsewhere, so another form may be lower in them. Each value is for the lowest structure found in which the adsorbate stays whole, counted from the clean slab and the free adsorbate, and is negative for binding. A member that reacted in every start, or in effect in its lowest structure, is missing. Reactions weren't searched for and no barrier was calculated, so a member with no remark on a lower product may be only metastable too. Members can also differ in their cell, as each one's coverage shows, and unlike surfaces in their slab's thickness and in how fully they're ended."], "members": [{"member": "SiH4", "note": "0.7 per nm²; no bond to the surface; its class is unchecked against measurements", "r²SCAN+rVV10": -0.18, "rev-vdW-DF2": -0.18, "RPBE-D3": -0.23, "HSE06-D3": -0.33, "ωB97M-V": -0.23}, {"member": "SiH2Cl2", "note": "0.7 per nm²; no bond to the surface; its class is unchecked against measurements", "r²SCAN+rVV10": -0.32, "rev-vdW-DF2": -0.31, "RPBE-D3": -0.39, "HSE06-D3": -0.57, "ωB97M-V": -0.4}, {"member": "SiHCl3", "note": "0.7 per nm²; no bond to the surface; its class is unchecked against measurements", "r²SCAN+rVV10": -0.37, "rev-vdW-DF2": -0.34, "RPBE-D3": -0.44, "HSE06-D3": -0.64, "ωB97M-V": -0.46}, {"member": "SiCl4", "note": "0.7 per nm²; no bond to the surface; its class is unchecked against measurements", "r²SCAN+rVV10": -0.38, "rev-vdW-DF2": -0.35, "RPBE-D3": -0.46, "HSE06-D3": -0.67, "ωB97M-V": -0.48}], "agreement": {"margin": 0.05, "all methods": {"on_each_member's_sign": {"agree": 4, "disagree": 0}, "on_each_pair's_order": {"agree": 3, "disagree": 0, "too_close_to_tell": 3}}, "rev-vdW-DF2 against r²SCAN+rVV10": {"on_each_member's_sign": {"agree": 4, "disagree": 0}, "on_each_pair's_order": {"agree": 3, "disagree": 0, "too_close_to_tell": 3}, "mean_difference": 0.0175, "mean_absolute_difference_as_percent_of_the_mean_size": 5.6, "mean_absolute_difference_in_changes_between_members_as_percent_of_their_mean_size": 16.9}, "RPBE-D3 against r²SCAN+rVV10": {"on_each_member's_sign": {"agree": 4, "disagree": 0}, "on_each_pair's_order": {"agree": 4, "disagree": 0, "too_close_to_tell": 2}, "mean_difference": -0.0675, "mean_absolute_difference_as_percent_of_the_mean_size": 21.6, "mean_absolute_difference_in_changes_between_members_as_percent_of_their_mean_size": 13.8}, "HSE06-D3 against r²SCAN+rVV10": {"on_each_member's_sign": {"agree": 4, "disagree": 0}, "on_each_pair's_order": {"agree": 4, "disagree": 0, "too_close_to_tell": 2}, "mean_difference": -0.24, "mean_absolute_difference_as_percent_of_the_mean_size": 76.8, "mean_absolute_difference_in_changes_between_members_as_percent_of_their_mean_size": 67.7}, "ωB97M-V against r²SCAN+rVV10": {"on_each_member's_sign": {"agree": 4, "disagree": 0}, "on_each_pair's_order": {"agree": 4, "disagree": 0, "too_close_to_tell": 2}, "mean_difference": -0.08, "mean_absolute_difference_as_percent_of_the_mean_size": 25.6, "mean_absolute_difference_in_changes_between_members_as_percent_of_their_mean_size": 24.6}}}]}